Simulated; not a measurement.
{"property": "segregation of a dopant, solute or vacancy to a planar fault", "host": "W", "host_structure": "bcc", "fault": "coherent twin boundary on (1 1 2)", "guest": "interstitial F", "series": ["Interstitials at the coherent twin boundary on (1 1 2) in bcc W"], "definition": "A segregation energy is that of the cell with the guest at a site, less that with it at the reference, 6.5 Å from the fault's middle. A negative one means that the fault binds the guest. The crystal is mirrored across the boundary.", "method": "r²SCAN, with plane waves and PAW, in a fixed periodic cell of 168 sites, in which the faults lie 18 Å apart and the guest 9.0 Å from its images. The learned potential PET-MAD, which knows no charge, relaxed 20 starts, in the empty spheres near the fault and far from it. r²SCAN relaxed every atom from 5 starts, among them the potential's lowest forms, keeping each start's symmetry, with each grain's centre held sideways. The plane waves faded out smoothly about a cutoff of 570 eV, with Gaussian smearing of 0.2 eV, and energies are taken to zero width. It was relaxed on 4×4×1 k-points, and its energy is on 7×7×2. The DFT code's search for lower electronic states ran on each final structure, on the coarser mesh, and included magnetic ones. PBEsol and RPBE repeated the main sites as single points on r²SCAN's structures, at 510 and 510 eV. The structures were scaled by 0.995 for PBEsol and 1.009 for RPBE, which brings the pure host to that functional's own volume. There is no spin–orbit coupling, and no vibration or temperature. Neighbours are listed out to 3.35 Å, or to 1.22 times the nearest one's distance if that is more.", "known_errors": "These segregation energies haven't been checked against measurements. Wider or longer cells, or denser k-meshes, moved the energies of ten substitutional solutes in nonmagnetic elemental metals by 0.005 eV (5%) on average, and at most by 0.02. Larger cells weren't tried in compounds. A search with three times the starts and no symmetry changed one of 13 cases drawn at random, none of them an interstitial, by over 0.01 eV. That was Ni in TiN, by 0.06, which can leave its site in several directions. A metal's expansion is an estimate, corrected by the finer mesh's stress and a guessed stiffness, and can differ by 0.05 Å from its relaxed structure's.", "doubts": ["This cell is narrow for an interstitial's strain in a bcc metal, and no wider one was tried."], "segregation_energy_on_the_lowest_site_found_in_the_fault's_own_layers_eV": {"r2SCAN": -1.517, "PBEsol": -1.435, "RPBE": -1.376}, "agreement": "The methods agree on the sign. They span 0.141, or 10% of their mean size.", "sites": [{"height_ang": 0.0, "segregation_energy_eV": {"r2SCAN": -1.517, "PBEsol": -1.435, "RPBE": -1.376}, "r2SCAN": {"neighbours_ang": "2 W at 2.084, 1 W at 2.147, 2 W at 2.186, 1 W at 2.709, 1 W at 3.105, 2 W at 3.305", "bader_charge_e": -0.85, "segregation_on_the_coarser_mesh_eV": -1.515}}, {"height_ang": 0.0, "segregation_energy_eV": {"r2SCAN": -1.349}, "r2SCAN": {"neighbours_ang": "1 W at 2.020, 2 W at 2.030, 1 W at 2.094, 2 W at 2.985, 2 W at 2.990", "bader_charge_e": -0.84, "segregation_on_the_coarser_mesh_eV": -1.369}}, {"height_ang": -1.24, "segregation_energy_eV": {"r2SCAN": -0.987}, "r2SCAN": {"neighbours_ang": "1 W at 2.036, 2 W at 2.041, 1 W at 2.047, 1 W at 2.916, 1 W at 2.985, 1 W at 3.003, 1 W at 3.149, 1 W at 3.198", "bader_charge_e": -0.84, "segregation_on_the_coarser_mesh_eV": -1.011}}, {"height_ang": 4.21, "segregation_energy_eV": {"r2SCAN": -0.06}, "r2SCAN": {"neighbours_ang": "2 W at 2.018, 2 W at 2.021, 1 W at 2.875, 2 W at 2.890, 1 W at 2.953", "bader_charge_e": -0.84, "segregation_on_the_coarser_mesh_eV": -0.069}}, {"height_ang": -6.52, "role": "the reference", "stands_at_eV": 0.0, "r2SCAN": {"neighbours_ang": "4 W at 2.018, 1 W at 2.898, 1 W at 2.903, 1 W at 2.921, 1 W at 2.927", "bader_charge_e": -0.84}}], "relaxation_volume_at_the_reference_from_the_cell's_pressure_r2SCAN_ang3": 11.1, "clean_fault_r2SCAN": {"energy_mJ_per_m2": 827, "expansion_along_the_normal_ang": 0.09, "volume_for_each_site_ang3": 16.0}, "perfect_crystal_r2SCAN": {"space_group": "Im-3m (229)", "unstrained_cell_to_which_the_indices_refer": {"a_ang": 3.169, "b_ang": 3.169, "c_ang": 3.169, "alpha": 90.0, "beta": 90.0, "gamma": 90.0}, "bulk_modulus_at_fixed_shape_and_sites_GPa": 319}, "structures_r2SCAN": {"about": "The atoms are those nearest the guest, in Å from it, with z along the fault's normal.", "cell_ang": [[0.0, -8.963, 0.0], [8.233, 4.482, 0.0], [0.0, 0.0, 36.425]], "at_a_height_of_0.0_ang": ["F 0.000 0.000 0.000", "W -1.418 0.368 -1.482", "W -1.418 0.368 1.482", "W -0.379 -2.113 0.000", "W 1.593 0.373 -1.450", "W 1.593 0.373 1.450", "W -0.392 2.681 0.000", "W 2.427 -1.936 0.000", "W 0.551 -1.896 -2.651", "W 0.551 -1.896 2.651", "W 2.378 2.617 0.000", "W -3.108 -1.899 0.000", "W 0.546 2.587 -2.646", "W 0.546 2.587 2.646", "W -2.203 -1.893 -2.656", "W -2.203 -1.893 2.656", "W -0.375 0.348 -3.941", "W -0.375 0.348 3.941", "W -3.102 2.596 0.000", "W -4.048 0.349 -1.387", "W -4.048 0.349 1.387", "W -2.210 2.587 -2.666", "W -2.210 2.587 2.666", "W -1.291 -4.153 -1.386", "W -1.291 -4.153 1.386", "W 2.378 0.348 -3.964", "W 2.378 0.348 3.964", "W 3.295 -1.905 -2.656", "W 3.295 -1.905 2.656", "W 3.300 2.601 -2.659"], "at_the_reference": ["F 0.000 0.000 0.000", "W 0.522 -1.254 -1.489", "W -1.546 1.295 0.002", "W -0.512 -1.250 1.500", "W 1.552 1.292 -0.002", "W -2.317 -1.115 -1.338", "W 2.321 -1.114 1.340", "W 0.471 1.144 2.646", "W -0.471 1.148 -2.651", "W -1.360 -3.343 -0.003", "W 1.368 -3.344 0.003", "W -3.193 -1.094 1.310", "W 3.200 -1.094 -1.307", "W -2.286 1.139 2.610", "W 0.462 3.377 -1.311", "W -0.456 3.379 1.313", "W 2.291 1.138 -2.615", "W 3.208 1.140 2.621", "W -3.207 1.140 -2.626", "W 0.462 -3.375 2.631", "W -1.378 -1.107 -3.928", "W -0.457 -3.375 -2.637", "W 1.397 -1.107 3.932", "W 2.310 3.407 1.319", "W 1.384 -1.119 -3.943", "W -1.366 -1.119 3.952", "W -2.306 -3.371 2.623", "W 3.225 3.407 -1.320"]}, "run_times": ["r²SCAN relaxation of the perfect crystal, in the DFT code (1 atoms): 11 s on 8 vCPUs (AMD EPYC).", "a search of a boundary's structures on the learned potential PET-MAD (28 atoms): 39 s on 16 vCPUs (Intel Xeon).", "r²SCAN relaxation of a fault, with single points of it and of the perfect crystal, in the DFT code (28 atoms): 978 s on 16 vCPUs (AMD EPYC).", "a search of a guest's sites and forms on the learned potential PET-MAD (168 atoms): 46 s on 16 vCPUs (AMD EPYC).", "r²SCAN runs of the wide cell without a guest, in the DFT code, 2 runs (168 atoms): 357 to 742 s each on 16 vCPUs (AMD EPYC, Intel Xeon).", "r²SCAN relaxation and single point of a guest at one site, in the DFT code, 5 runs (169 atoms): 136 to 160 s each on one H100.", "PBEsol search for the perfect crystal's volume, in the DFT code (1 atoms): 5 s on 8 vCPUs (AMD EPYC).", "PBEsol single points on r²SCAN's structures, in the DFT code, 2 runs (169 atoms): 62 to 78 s each on one H100.", "RPBE search for the perfect crystal's volume, in the DFT code (1 atoms): 5 s on 8 vCPUs (AMD EPYC).", "RPBE single points on r²SCAN's structures, in the DFT code, 2 runs (169 atoms): 55 to 66 s each on one H100."]}